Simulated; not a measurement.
{"subject": "Segregation of Sn to the Σ3 (111)[1-10] symmetric tilt boundary of Mo (bcc)", "series": ["Guests at the Σ3 (111)[1-10] symmetric tilt boundary of Mo (bcc), in which the guest changes", "Sn at the grain boundaries of Mo (bcc), in which the boundary changes", "Sn at the Σ3 (111)[1-10] symmetric tilt boundary of bcc metals, in which the host changes"], "method": "Plane-wave PAW r²SCAN, at a cutoff of 450 eV, with no spin–orbit coupling, zero-point energy or entropy. The periodic cell has 120 sites and one guest for every 0.69 nm² of the boundary, 8.9 Å from its images. Its size is fixed, and its second boundary, whose atoms are held, is 13.9 Å away. The learned potential PET-MAD proposed forms at the boundary from 24 starts. r²SCAN relaxed 6 of those forms, mostly the likeliest to be lowest. The perfect crystal, in a cell of 128 sites, was searched likewise. The starts had the guest both on sites and in holes, and an atom that it replaces goes to the perfect crystal. The boundary has more symmetry than the whole cell, so some of the forms that were relaxed may be near copies. Only the lowest of any that match is listed. A guest beside a vacancy wasn't tried, and a large one may lie lower there. Relaxations ran to 0.015 eV/Å, looser than the program's default, on 6 k-points with a Gaussian smearing of 0.25 eV. Each energy is a single point on 30 k-points, at a smearing of 0.15 eV, with a search for lower electronic states, extrapolated to no smearing. In those the program solves a few k-points and interpolates to the rest, which isn't its default, and the search's trials take a coarser mesh. The other cells' meshes are about as dense. The other methods are such single points on r²SCAN's lowest structures, scaled to their own volume of Mo: PBEsol (300 eV, lengths × 0.9932) and RPBE (300 eV, lengths × 1.008). Neighbours are an element's atoms up to 1.25 times as far as its nearest. A segregation energy is a form's energy less that of the guest's lowest form in the perfect crystal, so a negative one means that the boundary binds it. Whether the guest would dissolve or precipitate isn't tested.", "known_errors": "In our tests on 14 cases in metals, twice the area moved the lowest segregation energy by 0.04 eV on average (6% of the mean size, and at most 0.20 eV), and the change in the work of separation by 0.05 eV on average (5% of the mean size, and at most 0.39 eV). Harder searches on other potentials found a form over 0.05 eV lower, in the bulk or at the boundary, in none of 40 random cases, and on the faces in 1 of 40.", "lab_check": "This sort missed its lab check, of segregation energies in metals. Differences between guests' enthalpies in one metal were off by 0.43 eV, or 139% of their measured size. The median of three of our higher-energy boundaries stood for a polycrystal. Ours is the lowest site's energy at 0 K, while a measurement is made hot, and averages over many sites.", "clean_boundary": {"method": "r²SCAN", "crystal": "bcc", "sigma": 3, "disorientation_deg": 60.0, "energy_J_m2": 2.026, "excess_volume_A": 0.26, "work_of_separation_J_m2": 4.41, "roomiest_hole_radius_A": 2.1, "roomiest_hole_radius_in_the_bulk_A": 1.76, "repeat_in_coincidence_cells": 1, "found_by": "A search of 2,861 trials on interatomic potentials, ranked by the learned PET-MAD, varied the grains' slide, the boundary's number of atoms and its repeat, at the crystal's composition. r²SCAN relaxed the lowest candidates, and this is the lowest of those that ended soundly, or the simplest that ties with it. Another form lies within 3% of its energy."}, "in_the_perfect_crystal": [{"form": "in place of Mo", "r²SCAN": {"site_without_the_guest": {"neighbours": "14 Mo at a mean 2.91 Å", "Voronoi_volume_A3": 15.6}, "guest_to_neighbours_A": {"Mo": [2.8, 2.8, 2.8, 2.8, 2.8, 2.8, 2.8, 2.8, 3.14, 3.14, 3.14, 3.14, 3.14, 3.14]}, "guest_Voronoi_volume_A3": 16.5, "largest_move_of_the_host_A": 0.07, "guest_Bader_charge_e": -0.22}}], "at_the_boundary": [{"form": "in place of Mo, on the plane (the roomiest site)", "r²SCAN": {"site_without_the_guest": {"neighbours": "14 Mo at a mean 3.00 Å", "Voronoi_volume_A3": 18.1}, "guest_to_neighbours_A": {"Mo": [2.85, 2.86, 2.89, 2.89, 2.9, 2.91, 2.96, 2.97, 3.14, 3.15, 3.23, 3.25, 3.31, 3.32]}, "guest_Voronoi_volume_A3": 19.0, "largest_move_of_the_host_A": 0.13, "guest_Bader_charge_e": -0.19, "segregation_energy_eV": -1.13}}, {"form": "in place of Mo, 1.9 Å from the plane", "r²SCAN": {"site_without_the_guest": {"neighbours": "13 Mo at a mean 2.93 Å", "Voronoi_volume_A3": 17.0}, "guest_to_neighbours_A": {"Mo": [2.73, 2.74, 2.74, 2.88, 2.89, 2.91, 2.98, 3.06, 3.08, 3.12, 3.34, 3.36, 3.37]}, "guest_Voronoi_volume_A3": 18.4, "largest_move_of_the_host_A": 0.17, "guest_Bader_charge_e": -0.14, "segregation_energy_eV": -0.6}}, {"form": "in place of Mo, 1.2 Å from the plane (the tightest site)", "r²SCAN": {"site_without_the_guest": {"neighbours": "10 Mo at a mean 2.77 Å", "Voronoi_volume_A3": 15.4}, "guest_to_neighbours_A": {"Mo": [2.55, 2.66, 2.74, 2.75, 2.75, 2.85, 2.93, 3.0, 3.0, 3.0, 3.02]}, "guest_Voronoi_volume_A3": 16.6, "largest_move_of_the_host_A": 0.15, "guest_Bader_charge_e": -0.44, "segregation_energy_eV": -0.22}}, {"form": "in place of Mo, 2.9 Å from the plane", "r²SCAN": {"site_without_the_guest": {"neighbours": "14 Mo at a mean 2.90 Å", "Voronoi_volume_A3": 15.7}, "guest_to_neighbours_A": {"Mo": [2.8, 2.81, 2.81, 2.83, 2.83, 2.83, 2.83, 2.86, 2.98, 2.98, 2.98, 3.17, 3.18, 3.19]}, "guest_Voronoi_volume_A3": 16.5, "largest_move_of_the_host_A": 0.1, "guest_Bader_charge_e": -0.18, "segregation_energy_eV": -0.06}}], "lowest_form": {"segregation_energy_eV": {"r²SCAN": -1.13, "PBEsol": -0.99, "RPBE": -1.04}, "agreement": "The methods agree on the sign. In r²SCAN, PBEsol and RPBE the boundary binds the guest. They span 0.14 eV, or 12% of the largest."}, "cohesion": {"method": "The cell is parted at the weakest cut that was found for the clean boundary (others may be as weak) by 13 Å of vacuum, with a dipole correction, and relaxed. The change in the work of separation is the guest's energy on the faces less that in its lowest form at the boundary (Rice and Wang's measure), so a positive one strengthens it and a negative one embrittles it. This is ideal brittle parting, with no plasticity, and it matters only as far as the guest gathers there. r²SCAN relaxed 4 of the potential's forms on the faces.", "lab_check": "This sort passed its lab check, of the sign of a guest's effect on cohesion in metals. Most of those measurements are loose, and the size of the change is unchecked.", "with_the_guest_in_its_lowest_form_on_or_just_under_either_face": {"form": "added, 1.2 Å beyond the outermost plane of a face", "r²SCAN": {"guest_to_neighbours_A": {"Mo": [2.86, 2.89, 2.89, 2.9, 3.19, 3.19, 3.19]}, "largest_move_of_the_host_A": 0.18, "guest_Bader_charge_e": -0.31, "change_in_work_function_eV": 0.27, "segregation_energy_eV": -2.53}, "change_in_work_of_separation_eV_per_guest": {"r²SCAN": -1.41, "PBEsol": -1.44, "RPBE": -1.41}, "at_this_coverage": {"r²SCAN": {"J_m2": -0.33, "percent_of_the_clean_work": -7.4}}, "agreement": "The methods agree on the sign. In r²SCAN, PBEsol and RPBE it lowers the work of separation of the boundary. They span 0.03 eV, or 2% of the largest."}, "with_the_guest_left_where_that_cut_finds_it": {"form": "in place of Mo, 0.4 Å beyond the outermost plane of a face", "r²SCAN": {"site_without_the_guest": {"neighbours": "7 Mo at a mean 2.75 Å"}, "guest_off_that_site_A": 0.4, "guest_to_neighbours_A": {"Mo": [2.88, 2.88, 2.88, 2.89, 3.17, 3.17, 3.17]}, "largest_move_of_the_host_A": 0.11, "guest_Bader_charge_e": -0.24, "change_in_work_function_eV": 0.07, "segregation_energy_eV": -2.44}, "change_in_work_of_separation_eV_per_guest": {"r²SCAN": -1.31, "PBEsol": -1.42, "RPBE": -1.35}, "at_this_coverage": {"r²SCAN": {"J_m2": -0.31, "percent_of_the_clean_work": -6.9}}, "agreement": "The methods agree on the sign. In r²SCAN, PBEsol and RPBE it lowers the work of this parting, which isn't the easiest. They span 0.11 eV, or 8% of the largest."}}, "structure": {"about": "The lowest form at the boundary, relaxed in r²SCAN, in Å, from the guest outwards. The boundary is normal to z.", "cell": [[8.912, 0.0, 0.0], [4.456, 7.718, 0.0], [0.0, 0.0, 27.811]], "atoms": "Sn 0.00 0.00 0.00; Mo -0.05 -2.55 -1.27; Mo -2.25 1.22 1.26; Mo -0.05 0.10 -2.89; Mo 0.04 -0.11 2.89; Mo 2.32 1.20 1.25; Mo 2.22 1.42 -1.24; Mo -2.30 1.40 -1.22; Mo 0.05 -2.70 1.22; Mo 0.04 2.47 1.94; Mo 2.18 -1.19 -1.94; Mo -2.28 -1.20 -1.95; Mo -2.19 -1.39 1.95; Mo 2.28 -1.39 1.96; Mo -0.04 2.68 -1.97; Mo -2.26 -3.84 0.00; Mo -4.46 -0.04 0.00; Mo -0.05 -2.49 -3.82; Mo -2.20 1.19 3.82; Mo 2.28 1.19 3.82; Mo 2.19 1.39 -3.82; Mo -2.29 1.39 -3.81; Mo 0.04 -2.69 3.81; Mo -2.18 3.76 2.87; Mo 2.19 -3.75 -2.88; Mo 2.27 3.76 2.87; Mo -2.29 -3.75 -2.88; Mo 4.41 0.10 -2.87; Mo -4.41 -0.12 2.88; Mo -4.50 -2.48 -1.22; Mo 0.05 2.46 4.69; Mo 2.18 -1.18 -4.69; Mo -4.42 -2.67 1.22; Mo -2.28 -1.18 -4.69; Mo -2.18 -1.40 4.69; Mo 2.27 -1.40 4.69; Mo -0.05 2.68 -4.69; Mo 4.49 2.49 1.95; Mo 4.42 2.65 -1.95; Mo 0.05 -0.11 5.60; Mo -0.05 0.11 -5.60; Mo -4.51 -2.46 -3.80; Mo -4.41 -2.68 3.79; Mo 4.50 2.46 4.69; Mo -0.05 -2.46 -6.52; Mo -2.18 1.17 6.52; Mo 4.41 2.68 -4.69; Mo 2.28 1.17 6.51; Mo 2.18 1.40 -6.51; Mo -2.28 1.40 -6.51; Mo 0.05 -2.69 6.51; Mo 2.18 -3.75 -5.60; Mo -2.18 3.75 5.60; Mo 2.27 3.75 5.60; Mo -2.28 -3.74 -5.60; Mo 4.41 0.11 -5.60; Mo -4.41 -0.12 5.60; Mo -6.66 -3.84 0.00; Mo 0.05 2.45 7.42; Mo 2.17 -1.17 -7.42; Mo -2.28 -1.17 -7.42; Mo -2.18 -1.40 7.42; Mo 2.27 -1.40 7.42; Mo -0.05 2.69 -7.42; Mo -4.51 -2.46 -6.51; Mo -4.41 -2.69 6.51; Mo 0.05 -0.13 8.34; Mo -0.05 0.12 -8.34; Mo 4.51 2.45 7.42; Mo 4.40 2.69 -7.42; Mo -2.18 3.73 8.34; Mo 2.18 -3.74 -8.34; Mo 2.28 3.73 8.34; Mo -2.28 -3.74 -8.34; Mo 4.40 0.12 -8.34; Mo -4.41 -0.13 8.34; Mo -0.05 -2.45 -9.24; Mo -2.18 1.16 9.24; Mo 2.28 1.16 9.24; Mo 2.17 1.41 -9.24; Mo -2.28 1.41 -9.24; Mo 0.05 -2.70 9.24; Mo 0.05 2.45 10.13; Mo 2.18 -1.17 -10.13; Mo -2.28 -1.17 -10.13; Mo -2.18 -1.41 10.13; Mo 2.28 -1.41 10.13; Mo -0.05 2.69 -10.13; Mo -4.51 -2.45 -9.24; Mo -4.40 -2.70 9.24; Mo 0.05 -0.13 11.06; Mo -0.06 0.13 -11.06; Mo 4.51 2.45 10.12; Mo 4.40 2.69 -10.13; Mo -2.17 3.73 11.06; Mo 2.17 -3.73 -11.06; Mo 2.28 3.73 11.06; Mo -2.29 -3.73 -11.06; Mo -4.40 -0.13 11.06; Mo 4.40 0.13 -11.06; Mo -0.05 -2.45 -11.99; Mo -2.18 1.16 11.99; Mo 2.28 1.16 11.99; Mo 2.17 1.41 -11.99; Mo -2.28 1.41 -11.99; Mo 0.05 -2.70 11.99; Mo 0.05 2.44 12.69; Mo 2.17 -1.15 -12.69; Mo -2.28 -1.15 -12.69; Mo -2.17 -1.42 12.69; Mo 2.28 -1.42 12.69; Mo -0.06 2.71 -12.69; Mo -4.51 -2.45 -11.99; Mo -4.41 -2.70 11.99; Mo 4.51 2.44 12.69; Mo 4.40 2.71 -12.69; Mo 0.00 0.00 -13.90; Mo 2.23 -3.86 -13.90; Mo -2.23 -3.86 -13.90; Mo 4.46 0.00 -13.90"}, "run_times": ["relaxations with the learned potential PET-MAD, which propose the guest's sites, 3 runs (120 to 128 atoms): 94 to 133 s each on 16 vCPUs (AMD EPYC).", "r²SCAN relaxation, 12 runs (120 to 129 atoms): 177 to 707 s each on 8 vCPUs (AMD EPYC, Intel Xeon).", "r²SCAN single point, with a search for lower electronic states, in the DFT code (128 atoms): 340 s on 16 vCPUs (AMD EPYC).", "r²SCAN single point, with a search for lower electronic states, in the DFT code, 4 runs (120 to 128 atoms): 39 to 66 s each on one H100.", "PBEsol stresses of the perfect crystal, for its lattice, in the DFT code (1 atoms): 5 s on 16 vCPUs (AMD EPYC).", "PBEsol single point, with a search for lower electronic states, in the DFT code, 6 runs (120 to 128 atoms): 23 to 29 s each on one H200.", "PBEsol single point, with a search for lower electronic states, in the DFT code (128 atoms): 144 s on 16 vCPUs (AMD EPYC).", "RPBE stresses of the perfect crystal, for its lattice, in the DFT code (1 atoms): 4 s on 16 vCPUs (AMD EPYC).", "RPBE single point, with a search for lower electronic states, in the DFT code, 4 runs (120 to 128 atoms): 15 to 25 s each on one H200.", "RPBE single point, with a search for lower electronic states, in the DFT code (128 atoms): 100 s on 16 vCPUs (AMD EPYC).", "r²SCAN single point, with a search for lower electronic states, in the DFT code, 8 runs (120 to 121 atoms): 39 to 68 s each on one H200.", "r²SCAN relaxation, in which at least one calculation stopped for want of memory, 6 runs: 527 to 984 s each on 8 vCPUs (AMD EPYC).", "r²SCAN relaxation, 5 runs (120 to 121 atoms): 14 to 24 s each on one H200.", "r²SCAN relaxation (120 atoms): 19 s on one H100.", "RPBE single point, with a search for lower electronic states, in the DFT code, 2 runs (120 to 121 atoms): 25 to 26 s each on one H100."]}